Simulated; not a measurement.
{"formula": "Mg2PdH4", "space_group": "C2/c", "property": "orbital make-up of the electronic states", "method": {"name": "r²SCAN, with Löwdin's projections of the states", "program": "our DFT code", "known_error": "In our tests on 61 crystals, our DFT code and VASP agreed within 0.05 eV on a centre and 1 point on a share nine times in ten, but another choice of orbitals often changes a share by 10 to 60% of itself, and typically moves a centre by 0.1 eV, or by 0.3 for an early metal's d and 0.7 for a metal's p."}, "notes": ["Our DFT code projects the states on free atoms' orbitals, made orthogonal by Löwdin's method, and our own script averages over energy, so counts and shares are approximate.", "A shell's centre is the mean energy of the middle 80% of its filled states, over all its element's atoms, and its marks are the means around their 10% and 90% points. Its count includes its share of the bonds, so a formally empty shell has one too.", "Energies are from the valence-band top, and states are counted down to −12 eV. A shell may have gaps between its marks, so its centre is a mean and needn't be a level. Weight in a distant band can pull a mark far out, and the centre too.", "The shares of the highest filled and the lowest empty state are means over any states that are degenerate with them. Those within 0.3 eV can differ, since a flatter band nearby can outweigh that state.", "The remaining notes are on the crystal's structure and ground state.", "The gap in r²SCAN is typically 20 to 30% too narrow, by our tests."], "caution": "Some of these results are doubtful; see the notes after them.", "structure": {"cell": {"a": 15.144, "b": 6.547, "c": 6.758, "beta": 114.21}, "sites": [["Mg", "4e", 0, 0.0335, 0.25], ["Mg", "4e", 0, 0.5399, 0.25], ["Mg", "8f", 0.2341, 0.5066, 0.9197], ["Pd", "8f", 0.1223, 0.2739, 0.5711], ["H", "8f", 0.014, 0.1993, 0.5772], ["H", "8f", 0.123, 0.4714, 0.0515], ["H", "8f", 0.1381, 0.1354, 0.3757], ["H", "8f", 0.2213, 0.2067, 0.8077]], "relaxed_in": "r²SCAN", "starting_structure": "a guess, made by putting other elements into another crystal's structure, and relaxing or resizing it with learned potentials"}, "values": {"filled_shells": {"Pd 4d": {"electrons_per_atom": 9.5, "centre_eV": -3.34, "lower_mark_eV": -5.6, "upper_mark_eV": -1.1}, "H 1s": {"electrons_per_atom": 1.5, "centre_eV": -4.42, "lower_mark_eV": -6.9, "upper_mark_eV": -0.7}}, "shares_within_0.3_eV_of_the_valence_band_top_percent": {"H 1s": 50, "Pd 4d": 38, "the rest": 12}, "shares_within_0.3_eV_of_the_conduction_band_bottom_percent": {"H 1s": 12, "Pd 4d": 12, "the rest": 77}, "shares_of_the_highest_filled_state_percent": {"H 1s": 52, "Pd 4d": 38, "the rest": 11}, "shares_of_the_lowest_empty_state_percent": {"Pd 4d": 13, "H 1s": 5, "the rest": 81}}, "ground_state": {"method": "r²SCAN", "program": "our DFT code", "energy_above_hull_meV_per_atom": 28, "magnetic_order": "none"}, "notes_on_the_results": {"notes": ["The rest of the states lies in shells that aren't named, such as most elements' outer s, or in no orbital, as between the atoms. At the conduction-band bottom it is so large that the named shells are a poor description. Most metals' empty p shells aren't projected on, so their neighbours' counts and shares take in part of that weight."]}, "run_times": {"this_property": ["Our DFT code, r²SCAN single point with density of states (28 atoms, 100 k-points, 900-point k-mesh for the density of states): 27 s on 16 vCPUs (AMD EPYC)."]}}